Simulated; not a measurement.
{"material": "R-3m TlErS₂(0001) on F-43m ZnSe(111)A", "family": "junctions of semiconductors and insulators", "design": {"substrate": "ZnSe", "film": "TlErS2", "fit": 1}, "method": "One abrupt interface between two stoichiometric slabs in vacuum, at 0 K, with the film strained to the substrate. Indices are on the axes of each space group's standard setting. Each crystal was relaxed beforehand in r²SCAN+rVV10 in VASP. The learned potential PET-MAD ranked its faces and endings, and with D3 chose the arrangement, and but for magnetic metals and some other magnets set the film's thinning and inner displacements and each slab's far face, which DFT holds as they are. r²SCAN+rVV10 in our DFT code (PAW, 480 eV, dipole correction) relaxed up to 6 Å on each side of the interface, and the same atoms of each slab alone, for up to three pairs of endings. The values are those of the pair with the highest work of separation less the cost of its two cuts, which is the potential's less what the bare slabs gain in DFT. Band edges are those of the unstrained bulk crystals in HSE06, plus any spin–orbit shift from r²SCAN in VASP, lined up by the atoms' potentials in each slab's middle, and followed to the interface along any field there.", "check_against_measurements": {"summary": "The valence offsets were compared with published measurements on 103 pairs, whatever face was measured, and the conduction offsets on 40, many of them derived from measured gaps. They were 0.91 and 0.93 eV off (root mean square). Half of the valence offsets were within 0.38 eV, but 19 missed by over 1 eV, and the worst by 3.9 eV. Sorted afterwards, those with a face that is said to be made neutral by a partly filled plane, or with a warning of a field, did no better than predicting no change, and those with a gap of over 6 eV were about 1.2 eV off. The work and the dipole are unchecked. About a fifth of the library was added after this comparison: most of its magnets, ordered alloys and semimetals, every crystal of over 24 atoms, and those with Pr, Nd or a noble gas.", "properties": {"valence offset": {"bar": "missed, with a mean error in a change of 0.92 eV, against a bar of 0.35 and 1.76 for predicting no change", "least_change_taken_as_resolved": "0.95 eV"}, "conduction offset": {"bar": "missed, with a mean error in a change of 0.70 eV, against a bar of 0.35 and 1.42 for predicting no change", "least_change_taken_as_resolved": "0.95 eV"}}}, "known_limit": "Where our DFT code holds a lanthanide's 4f shell in the core, it uses pslibrary's PAW files with an added f projector. That projector was set by agreement with VASP, so a repeat in VASP isn't wholly independent. Our DFT code often warns that a k-mesh, which is shifted off Γ, lacks the crystal's symmetry. For 107 bulk crystals with that warning, the HSE06 gaps were within 0.1 eV of VASP's. Its effect on the slabs is untested.", "warnings": ["The 4f electrons of Er are held in the core, as for a trivalent atom, by pslibrary's PAW files with an added f projector that was set by agreement with VASP.", "Nothing tests how far the two crystals would react in time, or whether this interface could be grown. Other faces, endings or oxygen contents can give very different values."], "caution": "Some of these results are doubtful; see the notes after them.", "substrate": {"formula": "ZnSe", "space_group": "F-43m", "lattice_lengths_A": [5.645, 5.645, 5.645], "face": "(111)A", "cells_in_the_ending": 4, "outer_planes_before_relaxing": "Zn₃, Se₄ at 0.8 Å", "on_the_relaxed_bare_face": "each element's outermost atom lies at a depth of 0.0 Å for Zn and 0.1 Å for Se", "hse06_gap_eV": 2.34, "r2scan_rvv10_gap_without_spin_orbit_coupling_eV": 1.87, "spin_orbit_coupling_included": true, "bare_ionisation_energy_eV": 5.52, "bare_electron_affinity_eV": 3.17}, "film": {"formula": "TlErS2", "space_group": "R-3m", "lattice_lengths_A": [3.945, 3.945, 22.409], "face": "(0001)", "cells_in_the_ending": 2, "outer_planes_before_relaxing": "Tl, S₂ at 2.3 Å", "on_the_relaxed_bare_face": "each element's outermost atom lies at a depth of 0.0 Å for Tl, 1.8 Å for S and 3.3 Å for Er", "note": "The lattice lengths are the unstrained crystal's, and the bare levels the strained film's.", "hse06_gap_eV": 1.81, "r2scan_rvv10_gap_without_spin_orbit_coupling_eV": 1.59, "spin_orbit_coupling_included": true, "bare_ionisation_energy_eV": 4.21, "bare_electron_affinity_eV": 2.4}, "fit": "4 cells of TlErS₂(0001) on 4 of ZnSe(111)A, with [11-20] along [10-1], in 55.2 Å² and 104 atoms; the film is strained by +1.2% and +1.2% in the plane and −0.8% along its normal", "values": {"valence_offset_eV": 1.2, "conduction_offset_eV": 0.67, "work_of_separation_J_per_m2": 0.27, "shortest_distance_across_A": 2.82, "interface_dipole_eV": -0.1, "alignment": "staggered (type II), with the lower conduction edge in ZnSe and the higher valence edge in TlErS₂"}, "standard_errors": {}, "definitions": {"valence_offset_eV": "The film's valence edge less the substrate's.", "conduction_offset_eV": "The film's conduction edge less the substrate's.", "work_of_separation_J_per_m2": "The energy to part the interface into two relaxed slabs, with the film still strained.", "shortest_distance_across_A": "The shortest distance between an atom of the substrate and one of the film.", "interface_dipole_eV": "How far joining raises the film's levels against the substrate's, from where a common vacuum level puts them."}, "search": ["the learned potential PET-MAD, with D3's dispersion, relaxed 32 placings of 2 pairs of endings, and has a work of separation of 0.27 J/m² for this one", "ZnSe(111)A is made neutral by a partly filled outer plane, and ends, before relaxing and in 4 cells of its face, in Zn₃, Se₄ at 0.8 Å", "TlErS₂(0001) is made neutral by a partly filled outer plane, and ends, before relaxing and in 2 cells of its face, in Tl, S₂ at 2.3 Å", "the potential has no spin, and was given Y in place of Er"], "other_endings": ["in the same DFT with ZnSe ending in Se, Zn₄ at 2.4 Å, which ranks 0.28 J/m² behind: valence offset +1.84 eV, conduction offset +1.31 eV, dipole −0.32 eV and work of separation 0.13 J/m², with a bare ionisation energy of 6.36 eV for ZnSe and Tl–Zn nearest across (its joined cell's furthest atom, of Tl, moved 0.89 Å; less sure, for a rearranged bare slab)"], "bonding": "shortest distance across 2.82 Å (Tl–Zn, the film's atom first); contacts within 1.17 times their covalent radii and 0.7 Å of both atoms' shortest: Tl–Zn 1.8 per nm² at 2.82 Å", "structure": {"cell_A": [[7.983, 0.0, 0.0], [-3.991, 6.913, 0.0], [0.0, 0.0, 60.48]], "symbols": "Zn Se Se Se Se Zn Zn Zn Zn Se Se Se Se Zn Zn Zn Zn Se Se Se Se Zn Zn Zn Zn Se Se Se Se Zn Zn Zn Zn Se Se Se Se Zn Zn Zn Zn Se Se Se Se Zn Zn Zn Zn Se Se Se Se Zn Zn Zn Tl S S Er Er S S Tl Tl S S Er Er S S Tl Tl S S Er Er S S Tl Tl S S Er Er S S Tl Tl S S Er Er S S Tl Tl S S Er Er S S Tl", "substrate_atoms": 56, "positions_from_the_learned_potential_A": [[5.97, 1.14, 7.78], [2.01, 5.81, 8.58], [4.04, 2.28, 8.57], [-1.99, 5.76, 8.44], [-0.06, 2.27, 8.54], [-3.84, 6.83, 9.49], [-1.99, 3.61, 9.49], [-0.13, 6.83, 9.5], [1.98, 3.44, 9.31], [-3.99, 6.91, 11.92], [-2.0, 3.46, 11.92], [-0.0, 6.91, 11.92], [1.99, 3.45, 11.79], [2.0, 1.15, 12.69], [-0.0, 4.61, 12.69], [5.99, 1.15, 12.69], [3.99, 4.61, 12.69], [2.0, 1.15, 15.14], [-0.0, 4.61, 15.14], [5.99, 1.15, 15.14], [3.99, 4.61, 15.14], [3.99, 2.3, 15.95], [2.0, 5.76, 15.95], [0.0, 2.3, 15.95], [-2.0, 5.76, 15.95], [3.99, 2.3, 18.4], [2.0, 5.76, 18.4], [0.0, 2.3, 18.4], [-2.0, 5.76, 18.4], [-2.0, 3.46, 19.21], [-0.0, 0.0, 19.21], [2.0, 3.46, 19.21], [3.99, -0.0, 19.21], [-2.0, 3.46, 21.65], [-0.0, 0.0, 21.65], [2.0, 3.46, 21.65], [3.99, -0.0, 21.65], [0.0, 4.61, 22.47], [2.0, 1.15, 22.47], [3.99, 4.61, 22.47], [5.99, 1.15, 22.47], [-0.01, 4.6, 24.93], [1.99, 1.16, 24.92], [3.98, 4.61, 24.9], [5.98, 1.16, 24.91], [1.99, 5.77, 25.72], [3.98, 2.31, 25.69], [-2.01, 5.77, 25.73], [-0.01, 2.29, 25.77], [2.15, 5.88, 28.16], [3.98, 2.33, 28.19], [-2.18, 5.87, 28.17], [-0.01, 2.15, 28.24], [-1.89, 3.56, 28.33], [-0.01, 6.78, 28.48], [1.86, 3.56, 28.33], [-0.03, 6.61, 52.7], [-0.03, 4.46, 50.78], [5.96, 0.92, 50.85], [3.96, 2.13, 49.36], [1.97, 5.55, 49.28], [-0.03, 6.76, 47.81], [5.96, 3.23, 47.83], [5.97, 0.96, 45.59], [-0.02, 4.42, 45.59], [1.97, 5.57, 43.34], [3.97, 2.11, 43.34], [5.96, 3.26, 41.88], [-0.02, 6.72, 41.88], [5.96, 0.96, 40.43], [-0.03, 4.41, 40.43], [3.97, 2.11, 38.17], [1.97, 5.57, 38.17], [-0.02, 6.69, 36.0], [5.95, 3.31, 35.98], [-0.02, 4.39, 34.45], [5.98, 0.98, 34.52], [3.97, 2.08, 33.02], [1.96, 5.61, 32.96], [-0.02, 6.82, 31.29], [3.96, 6.61, 52.7], [3.96, 4.46, 50.78], [1.97, 0.92, 50.85], [-0.03, 2.13, 49.36], [-2.02, 5.55, 49.28], [3.96, 6.76, 47.81], [1.97, 3.23, 47.83], [1.97, 0.96, 45.59], [3.97, 4.42, 45.59], [-2.02, 5.57, 43.34], [-0.03, 2.11, 43.34], [1.97, 3.26, 41.88], [3.97, 6.72, 41.88], [1.97, 0.96, 40.43], [3.97, 4.41, 40.43], [-0.02, 2.11, 38.17], [-2.02, 5.57, 38.17], [3.97, 6.68, 36.0], [1.99, 3.31, 35.98], [3.97, 4.41, 34.42], [1.96, 0.98, 34.53], [-0.02, 2.09, 33.05], [-2.0, 5.61, 32.96], [3.98, 6.87, 30.97]], "relaxed_positions_A": [[5.97, 1.14, 7.78], [2.01, 5.81, 8.58], [4.04, 2.28, 8.57], [-1.99, 5.76, 8.44], [-0.06, 2.27, 8.54], [-3.84, 6.83, 9.49], [-1.99, 3.61, 9.49], [-0.13, 6.83, 9.5], [1.98, 3.44, 9.31], [-3.99, 6.91, 11.92], [-2.0, 3.46, 11.92], [-0.0, 6.91, 11.92], [1.99, 3.45, 11.79], [2.0, 1.15, 12.69], [0.0, 4.61, 12.69], [5.99, 1.15, 12.69], [3.99, 4.61, 12.69], [2.0, 1.15, 15.14], [0.0, 4.61, 15.14], [5.99, 1.15, 15.14], [3.99, 4.61, 15.14], [3.99, 2.3, 15.95], [2.0, 5.76, 15.95], [0.0, 2.3, 15.95], [-2.0, 5.76, 15.95], [3.99, 2.3, 18.4], [2.0, 5.76, 18.4], [0.0, 2.3, 18.4], [-2.0, 5.76, 18.4], [-2.0, 3.46, 19.21], [0.0, 0.0, 19.21], [2.0, 3.46, 19.21], [3.99, 0.0, 19.21], [-2.0, 3.46, 21.65], [0.0, 0.0, 21.65], [2.0, 3.46, 21.65], [3.99, 0.0, 21.65], [0.0, 4.61, 22.47], [2.0, 1.15, 22.47], [3.99, 4.61, 22.47], [5.99, 1.15, 22.47], [-0.01, 4.6, 24.93], [1.99, 1.16, 24.91], [3.98, 4.61, 24.9], [5.98, 1.15, 24.91], [2.0, 5.76, 25.74], [3.99, 2.3, 25.71], [-2.01, 5.77, 25.74], [-0.0, 2.28, 25.78], [2.15, 5.86, 28.18], [3.99, 2.31, 28.2], [-2.19, 5.87, 28.18], [-0.01, 2.14, 28.25], [-1.88, 3.55, 28.34], [-0.01, 6.75, 28.48], [1.87, 3.54, 28.34], [-0.03, 6.62, 52.69], [-0.03, 4.47, 50.77], [5.96, 0.93, 50.84], [3.97, 2.15, 49.36], [1.97, 5.57, 49.27], [-0.03, 6.78, 47.8], [5.96, 3.24, 47.83], [5.97, 0.98, 45.58], [-0.02, 4.43, 45.58], [1.97, 5.58, 43.34], [3.97, 2.13, 43.34], [5.96, 3.28, 41.88], [-0.02, 6.74, 41.88], [5.96, 0.97, 40.42], [-0.02, 4.43, 40.42], [3.97, 2.13, 38.17], [1.98, 5.59, 38.17], [-0.02, 6.72, 35.95], [5.95, 3.31, 35.93], [-0.02, 4.41, 34.46], [5.98, 0.99, 34.49], [3.97, 2.1, 33.04], [1.96, 5.62, 32.99], [-0.02, 6.83, 31.3], [3.96, 6.62, 52.69], [3.97, 4.47, 50.77], [1.97, 0.93, 50.84], [-0.03, 2.15, 49.36], [-2.02, 5.57, 49.27], [3.97, 6.78, 47.8], [1.97, 3.24, 47.83], [1.98, 0.98, 45.58], [3.97, 4.43, 45.58], [-2.02, 5.58, 43.34], [-0.02, 2.13, 43.34], [1.97, 3.28, 41.88], [3.97, 6.74, 41.88], [1.97, 0.97, 40.42], [3.97, 4.43, 40.42], [-0.02, 2.13, 38.17], [-2.02, 5.59, 38.17], [3.97, 6.7, 35.94], [1.99, 3.31, 35.93], [3.97, 4.42, 34.44], [1.96, 0.99, 34.5], [-0.02, 2.11, 33.06], [-2.0, 5.62, 32.99], [3.97, 6.86, 31.01]], "largest_force_eV_per_A": 0.055}, "notes_on_the_results": {"warnings": ["ZnSe's bare levels, and so the dipole, are those of its partly filled plane, and may be far from a real surface's. So may the line-up, where the crystals hardly bond.", "TlErS₂'s bare levels, and so the dipole, are those of its partly filled plane, and may be far from a real surface's. So may the line-up, where the crystals hardly bond."]}, "run_times": ["structure search with the learned potential PET-MAD and D3 (104 atoms): 215 s on 16 vCPUs (AMD EPYC).", "r²SCAN+rVV10 potentials and edges of a bulk crystal in our DFT code, 2 runs (2 to 4 atoms): 5 s each on 16 vCPUs (AMD EPYC, Intel Xeon).", "HSE06 band edges of a bulk crystal in our DFT code (2 atoms): 6 s on 16 vCPUs (AMD EPYC).", "HSE06 band edges of a bulk crystal in our DFT code (4 atoms): 23 s on 16 vCPUs (AMD EPYC).", "r²SCAN+rVV10 relaxation of a slab in our DFT code, 5 runs (48 to 104 atoms): 21 to 224 s each on 16 vCPUs (AMD EPYC).", "r²SCAN+rVV10 single point of a slab in our DFT code, 5 runs (48 to 104 atoms): 33 to 201 s each on 16 vCPUs (AMD EPYC, Intel Xeon)."]}